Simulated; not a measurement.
{"formula": "NaAcPo2", "space_group": "R-3m", "property": "band gap", "method": {"name": "HSE06, without phonons or spin–orbit coupling, but for the values that name the coupling", "program": "dft", "known_error": "We have no test against measurement on compounds of Po or At, and in our tests on 56 of Tl, Pb or Bi, HSE06 without spin–orbit coupling missed the measured gap by 0.5 eV on average, and was usually too wide."}, "notes": ["The change that spin–orbit coupling makes to the gap is from HSE06 made self-consistent with it.", "In our tests on 16 gaps under 4 eV, HSE06 with the coupling was 0.2 eV narrower than measured on average, and it can be 1 eV narrower in an ionic crystal.", "Coordinates of k are in the reciprocal axes of the conventional cell.", "The remaining notes are on the crystal's structure and ground state.", "Nearly all the compounds of Po from which the hull is built are copies of like elements' compounds, so a missing competing phase is likelier than usual."], "caution": "The crystal's structure or ground state is in some doubt; see the notes after the results.", "structure": {"cell": {"a": 4.834, "c": 22.855}, "sites": [["Na", "3a", 0, 0, 0], ["Ac", "3b", 0, 0, 0.5], ["Po", "6c", 0, 0, 0.2521]], "relaxed_in": "r²SCAN+rVV10", "starting_structure": "a guess, made by putting other elements into a structure that learned potentials had estimated from like compounds, and scaling its cell"}, "values": {"band_gap_eV": 1.93, "gap_type": "indirect", "valence_top_at": "Γ", "conduction_bottom_at": "zone-boundary point k = (0, 0.5, 1)", "least_direct_gap_eV": 2.29, "least_direct_gap_at": "Γ", "band_gap_with_spin_orbit_eV": 1.18, "least_direct_gap_with_spin_orbit_eV": 1.54}, "ground_state": {"method": "r²SCAN+rVV10", "program": "dft", "energy_above_hull_meV_per_atom": 0, "band_gap_eV": 1.68, "band_gap_with_spin_orbit_eV": 1.03, "magnetic_order": "none"}, "notes_on_the_results": {"notes": ["The remaining notes are on the crystal's structure and ground state.", "The crystal's relaxation moved far from the starting structure."]}, "run_times": {"this_property": ["HSE06 single point with band energies (4 atoms, 64 k-points, bands at 4 k-points): 16 s on 16 vCPUs (AMD EPYC).", "HSE06 single point (4 atoms, 36 k-points): 8 s on 16 vCPUs (AMD EPYC).", "HSE06+SOC single point (4 atoms, 36 k-points): 90 s on 16 vCPUs (AMD EPYC).", "Together these used 30 vCPU-minutes."]}}